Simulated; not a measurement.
{"material": "amorphous As₃₇Ga₈Te₅₅", "family": "chalcogenide glasses", "design": {"Ge": 0, "As": 37, "Sb": 0, "Si": 0, "Ga": 8, "chalcogens": {"Te": 100}}, "nominal_atomic_percent": {"As": 37, "Ga": 8, "Te": 55.0}, "method": "One small cell of this glass, which a learned potential quenched from the melt. r²SCAN-D3 in the DFT code relaxed the atoms without spin, in a cell whose volume the potential had set, and HSE06 was run on the result. A gap lies between a cell's highest filled and lowest empty levels at Γ. The gap without tail states leaves about four orbitals per hundred atoms out of each band. The formation energy is from the elements' crystals, with no correction. The quench is many orders of magnitude faster than any real melt's, and the glass has no hydrogen or pores, so a deposited film may be denser or lighter. This composition may crystallise or unmix when it is really melted. In tests r²SCAN-D3 lowered the potential's resting cells by 20 to 75 meV/atom, so the potential's structures are approximate.", "check_against_measurements": "None of these values has been checked against measurements.", "atoms_in_the_cell": {"As": 30, "Ga": 6, "Te": 44}, "shows_crystalline_order": false, "formation_energy_ev_per_atom": 0.052, "r2scan_gap_ev": 0.122, "r2scan_gap_without_tail_states_ev": 0.925, "hse06_gap_ev": 0.243, "hse06_gap_without_tail_states_ev": 1.218, "relaxation": {"converged": true, "steps": 17, "energy_change_ev": -2.779, "largest_force_left_ev_per_angstrom": 0.057}, "structure_from_the_learned_potential": {"cubic_cell_side_angstrom": 13.739, "positions_angstrom": {"As": [[12.546, 9.135, 2.416], [7.456, 2.706, 5.473], [11.08, 6.887, 13.643], [9.363, 8.703, 13.431], [2.851, 6.238, 9.632], [4.864, 0.609, 0.902], [8.867, 5.958, 5.125], [10.268, 5.858, 11.47], [1.992, 13.016, 4.53], [9.878, 5.53, 1.607], [4.861, 0.702, 9.208], [2.375, 10.35, 6.869], [1.058, 9.42, 3.53], [4.041, 12.01, 9.706], [10.782, 4.328, 4.995], [11.797, 7.442, 4.061], [9.398, 7.402, 3.165], [0.035, 11.172, 0.274], [0.576, 11.132, 5.29], [11.943, 5.178, 2.947], [5.99, 3.753, 8.784], [7.017, 4.715, 4.099], [1.811, 12.053, 8.581], [9.671, 2.179, 4.467], [3.298, 8.536, 10.556], [6.195, 8.939, 4.028], [6.377, 1.064, 3.924], [12.693, 3.57, 13.461], [2.088, 10.755, 1.697], [10.145, 1.934, 10.725]], "Ga": [[8.57, 12.803, 0.83], [4.245, 4.373, 10.447], [4.661, 1.981, 12.599], [2.434, 8.629, 0.419], [5.5, 5.703, 5.853], [2.377, 4.957, 13.524]], "Te": [[4.193, 3.653, 6.864], [0.983, 6.507, 6.214], [6.664, 6.252, 8.191], [8.266, 9.073, 7.232], [4.061, 7.723, 5.024], [4.117, 2.045, 2.974], [0.787, 8.629, 8.024], [5.234, 11.076, 2.807], [12.258, 13.461, 9.04], [13.677, 0.774, 3.863], [7.416, 1.445, 1.257], [1.26, 2.771, 0.683], [5.768, 12.542, 5.338], [1.999, 6.509, 1.832], [0.364, 2.808, 7.629], [11.578, 11.387, 3.445], [11.218, 1.963, 1.275], [6.969, 13.437, 7.803], [3.519, 12.068, 12.302], [0.365, 9.002, 12.556], [0.897, 12.941, 12.246], [10.741, 7.929, 7.804], [0.772, 3.216, 4.886], [12.733, 5.29, 7.824], [6.639, 1.106, 11.107], [8.117, 7.374, 11.519], [8.658, 11.609, 10.771], [9.827, 3.215, 8.422], [6.636, 7.503, 1.913], [10.637, 1.082, 6.812], [11.759, 10.822, 8.099], [8.862, 11.251, 2.925], [10.825, 10.198, 11.82], [2.456, 0.287, 6.968], [10.886, 13.446, 13.479], [4.652, 8.273, 12.814], [12.73, 2.423, 11.046], [8.959, 3.74, 12.276], [7.008, 11.39, 12.968], [9.427, 11.6, 6.773], [5.156, 9.548, 9.016], [2.718, 2.16, 10.779], [1.011, 5.753, 11.391], [4.998, 4.595, 13.022]]}}, "structure_relaxed_by_dft": {"cubic_cell_side_angstrom": 13.739, "positions_angstrom": {"As": [[12.85, 9.088, 2.592], [7.526, 2.746, 5.607], [11.519, 7.068, 13.683], [9.814, 8.959, 13.517], [2.456, 6.06, 9.788], [4.867, 0.51, 1.134], [8.605, 6.1, 4.851], [10.591, 6.12, 11.502], [1.681, 13.072, 4.502], [10.255, 5.711, 1.583], [5.08, 0.779, 9.225], [2.372, 10.408, 6.918], [1.331, 9.631, 3.557], [4.286, 12.085, 9.517], [10.615, 4.706, 5.129], [12.008, 7.712, 4.507], [9.131, 7.472, 2.815], [13.636, 11.039, 0.384], [0.525, 11.107, 5.399], [12.06, 5.518, 3.262], [5.503, 3.735, 8.799], [6.842, 4.568, 4.085], [1.948, 12.271, 8.543], [9.788, 2.456, 4.625], [3.396, 8.258, 10.51], [6.289, 8.837, 3.796], [6.636, 0.931, 4.125], [12.658, 3.458, 13.616], [2.039, 10.989, 1.569], [10.295, 1.813, 10.96]], "Ga": [[8.397, 12.795, 0.488], [3.886, 4.277, 10.642], [4.375, 1.914, 12.882], [2.445, 8.793, 0.376], [5.446, 5.664, 5.823], [2.207, 5.009, 0.152]], "Te": [[3.753, 3.963, 6.871], [0.581, 7.045, 5.65], [6.713, 6.128, 8.295], [8.588, 9.056, 6.321], [4.225, 7.789, 4.949], [4.302, 1.879, 3.332], [0.775, 8.573, 7.94], [5.564, 11.098, 2.687], [12.071, 13.286, 9.256], [13.1, 0.623, 4.144], [7.343, 1.437, 0.885], [1.086, 2.792, 1.123], [6.215, 12.656, 5.82], [1.73, 6.813, 1.932], [0.296, 2.897, 7.658], [11.68, 11.384, 3.008], [10.836, 2.043, 1.217], [7.323, 13.625, 8.147], [3.66, 11.971, 12.048], [0.553, 8.84, 12.13], [0.824, 11.988, 11.809], [10.474, 7.947, 7.919], [0.418, 3.068, 4.818], [12.212, 4.78, 8.324], [6.496, 1.266, 11.385], [8.419, 7.554, 11.803], [8.811, 11.533, 10.414], [9.908, 3.123, 8.59], [6.786, 7.277, 1.7], [10.894, 1.142, 6.813], [11.621, 10.817, 7.981], [8.517, 11.317, 2.667], [11.106, 10.492, 11.739], [2.6, 0.332, 6.724], [10.86, 13.431, 13.434], [4.613, 8.127, 12.815], [12.963, 2.133, 11.313], [9.146, 4.002, 12.035], [7.14, 11.152, 12.558], [9.769, 11.568, 6.026], [5.34, 8.557, 8.827], [2.503, 2.004, 11.02], [0.744, 5.887, 11.771], [4.72, 4.542, 13.192]]}}, "run_times": ["a learned potential's quench at 0.5 K/ps in LAMMPS, 4 melts to a run, 4 runs (400 atoms): 5,385 to 5,628 s each on 4 vCPUs (AMD EPYC, Intel Xeon).", "a learned potential's quench of 6 small cells in LAMMPS (80 atoms): 186 s on 4 vCPUs (Intel Xeon).", "r²SCAN-D3 relaxation, 6 runs (80 atoms): 170 to 1,170 s each on 16 vCPUs (AMD EPYC).", "r²SCAN-D3 single point, 6 runs (80 atoms): 10 to 23 s each on 16 vCPUs (AMD EPYC).", "HSE06 single point, 6 runs (80 atoms): 28 to 42 s each on 16 vCPUs (AMD EPYC)."]}